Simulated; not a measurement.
{"material": "P6₃/mmc Er(10-10) on I4₁/amd HfSiO₄(101)", "family": "metals on semiconductors and insulators", "design": {"substrate": "HfSiO4", "film": "Er", "fit": 1}, "method": "One abrupt interface between two stoichiometric slabs in vacuum, at 0 K, with the film strained to the substrate. Indices are on the axes of each space group's standard setting. Each crystal was relaxed beforehand in r²SCAN+rVV10 in VASP. The learned potential PET-MAD ranked its faces and endings, and with D3 chose the arrangement, and but for magnetic metals and some other magnets set the film's thinning and inner displacements and each slab's far face, which DFT holds as they are. r²SCAN+rVV10 in our DFT code (PAW, 480 eV, dipole correction) relaxed up to 6 Å on each side of the interface, and the same atoms of each slab alone, for up to three pairs of endings. The values are those of the pair with the highest work of separation less the cost of its two cuts, which is the potential's less what the bare slabs gain in DFT. Band edges are those of the unstrained bulk crystals in HSE06, plus any spin–orbit shift from r²SCAN in VASP, lined up by the atoms' potentials in each slab's middle, and followed to the interface along any field there.", "check_against_measurements": {"summary": "The barriers were compared with published measurements on 249 pairs, whatever face was measured and with a pair's two barriers related by its measured gap, and were 0.45 eV off for electrons and 0.53 for holes (root mean square), with the largest misses on wide gaps. Their differences between two substrates under one metal beat predicting none, though for electrons only narrowly without the gaps of over 5 eV, but those between two metals on one substrate didn't: they were 0.44 eV off against 0.38, though 70% of those measured at 0.2 eV or more had the right sign. The works were compared with those of 62 pairs, mostly from liquid drops on ceramics or glass and then raised by 28% (the median by which the solid metals' calculated surface energies exceed their liquids' measured surface tensions), and were 0.76 J/m² too high on average, most of all on nitrides, SiC and diamond, and their differences were worse than predicting none (1.04 against 0.54 J/m²). The dipole is unchecked. Where two metals' barriers were calculated to differ by 0.65 eV or more, the measured difference was typically a third of that, so a ranking of metals is the calculation's, and may not hold in real contacts. The 25 electron barriers that were calculated at 0.6 eV or less, with 1.5 eV or more for holes, were 0.5 eV too low on average. About a fifth of the library was added after this comparison: most of its magnets, ordered alloys and semimetals, every crystal of over 24 atoms, and those with Pr, Nd or a noble gas. Eleven electron barriers with those metals, seven of them Cr's, were then 0.77 eV off, or 0.43 without Cr on BN, which was 2.2 eV too low. Three more were stopped unfinished.", "properties": {"electron barrier": {"bar": "missed, with an error in a change of substrate of 0.63 eV, against a bar of 0.40 and 1.31 for predicting no change", "least_change_taken_as_resolved": "0.65 eV"}, "hole barrier": {"bar": "missed, with an error in a change of substrate of 0.80 eV, against a bar of 0.40 and 1.71 for predicting no change", "least_change_taken_as_resolved": "0.8 eV"}}, "failed": {"a barrier's change between two metals on one substrate": "an error of 0.44 eV, against a bar of 0.40 and 0.38 for predicting no change", "work of separation": "an error in a change of 1.04 J/m², against a bar of 0.45 and 0.54 for predicting no change"}}, "known_limit": "Against measurements of liquid metals on crystals with a gap, this method's works of separation did worse than predicting no change. They are those of ideal, clean faces, and can be many times the measured ones, above all on diamond, SiC and nitrides. Where our DFT code holds a lanthanide's 4f shell in the core, it uses pslibrary's PAW files with an added f projector. That projector was set by agreement with VASP, so a repeat in VASP isn't wholly independent.", "warnings": ["The 4f electrons of Er are held in the core, as for a trivalent atom, by pslibrary's PAW files with an added f projector that was set by agreement with VASP.", "Nothing tests how far the two crystals would react in time, or whether this interface could be grown. Other faces, endings or oxygen contents can give very different values."], "substrate": {"formula": "HfSiO4", "space_group": "I4_1/amd", "lattice_lengths_A": [6.557, 6.557, 5.963], "face": "(101)", "cells_in_the_ending": 1, "outer_planes_before_relaxing": "Hf, O₃ at 0.4 Å, SiO at 1.1 Å, SiO at 2.2 Å", "on_the_relaxed_bare_face": "each element's outermost atom lies at a depth of 0.0 Å for O, 0.2 Å for Hf and 0.8 Å for Si", "hse06_gap_eV": 7.29, "r2scan_rvv10_gap_without_spin_orbit_coupling_eV": 6.06, "spin_orbit_coupling_included": true, "bare_ionisation_energy_eV": 7.26, "bare_electron_affinity_eV": -0.03}, "film": {"formula": "Er", "space_group": "P6_3/mmc", "lattice_lengths_A": [3.568, 3.568, 5.516], "face": "(10-10)", "cells_in_the_ending": 1, "outer_planes_before_relaxing": "Er, Er at 1.0 Å", "note": "The lattice lengths are the unstrained crystal's, and the bare levels the strained film's.", "bare_work_function_eV": 3.53}, "fit": "3 cells of Er(10-10) on 2 of HfSiO₄(101), with [1-21-3] along [010], in 58.1 Å² and 144 atoms; the film is strained by +3.5% and −5.0% in the plane and +0.2% along its normal", "values": {"electron_barrier_eV": 2.33, "hole_barrier_eV": 4.96, "work_of_separation_J_per_m2": 2.41, "shortest_distance_across_A": 2.22, "interface_dipole_eV": 1.23}, "standard_errors": {}, "definitions": {"electron_barrier_eV": "The substrate's conduction edge less the Fermi level.", "hole_barrier_eV": "The Fermi level less the substrate's valence edge.", "work_of_separation_J_per_m2": "The energy to part the interface into two relaxed slabs, with the film still strained.", "shortest_distance_across_A": "The shortest distance between an atom of the substrate and one of the film.", "interface_dipole_eV": "How far joining raises the film's levels against the substrate's, from where a common vacuum level puts them."}, "search": ["the learned potential PET-MAD, with D3's dispersion, relaxed 32 placings, and has a work of separation of 2.41 J/m² for this one", "HfSiO₄ ends, before relaxing and in one cell of its face, in Hf, O₃ at 0.4 Å, SiO at 1.1 Å, SiO at 2.2 Å", "Er ends, before relaxing and in one cell of its face, in Er, Er at 1.0 Å", "the potential has no spin, and was given Y in place of Er"], "other_endings": [], "bonding": "shortest distance across 2.22 Å (Er–O, the film's atom first); contacts within 1.17 times their covalent radii and 0.7 Å of both atoms' shortest: Er–O 15.5 per nm² at 2.22–2.84 Å, Er–Hf 5.2 per nm² at 3.20–3.84 Å", "structure": {"cell_A": [[-3.9, 5.271, 0.0], [-7.125, -5.271, 0.0], [0.0, 0.0, 48.0]], "symbols": "Hf O O O O Si Si O O O O Hf Hf O O O O Si Si O O O O Hf Hf O O O O Si Si O O O O Hf Hf O O O O Si Si O O O O Hf Hf O O O O Si Si O O O O Hf Hf O O O O Si Si O O O O Hf Hf O O O O Si Si O O O O Hf Hf O O O O Si Si O O O O Hf Hf O O O O Si Si O O O O Hf Hf O O O O Si Si O O O O Hf Er Er Er Er Er Er Er Er Er Er Er Er Er Er Er Er Er Er Er Er Er Er Er Er", "substrate_atoms": 120, "positions_from_the_learned_potential_A": [[-8.14, -1.94, 7.54], [-9.51, -0.5, 7.37], [-7.16, -3.67, 7.37], [-2.64, 2.13, 7.83], [-6.58, -0.79, 8.19], [-5.23, 0.2, 8.11], [-2.56, 2.19, 9.41], [-8.35, -2.1, 9.55], [-5.11, 0.3, 9.79], [-3.82, 2.77, 10.22], [-2.38, 0.81, 10.22], [-6.82, -0.97, 10.51], [-4.12, 1.03, 11.58], [-7.16, -2.73, 11.93], [-8.61, -0.78, 11.93], [-5.86, -0.26, 12.19], [-2.65, 2.11, 12.68], [-8.47, -2.19, 12.7], [-5.72, -0.15, 13.8], [-4.41, 0.81, 13.82], [-8.34, -2.09, 14.31], [-1.51, 0.39, 14.6], [-3.97, 3.71, 14.6], [-2.96, 1.89, 14.91], [-7.33, -1.35, 16.01], [-3.27, 0.15, 16.32], [-4.71, 2.1, 16.32], [-1.96, 2.63, 16.6], [-5.88, -0.27, 17.09], [-4.58, 0.69, 17.11], [-8.94, -2.54, 18.22], [-7.64, -1.57, 18.24], [-4.44, 0.8, 18.73], [-3.12, 3.28, 19.01], [-1.68, 1.33, 19.01], [-6.19, -0.5, 19.32], [-3.43, 1.54, 20.42], [-6.5, -2.24, 20.73], [-7.94, -0.29, 20.73], [-5.18, 0.24, 21.01], [-1.98, 2.61, 21.5], [-7.8, -1.69, 21.52], [-5.04, 0.35, 22.63], [-3.74, 1.31, 22.65], [-7.67, -1.59, 23.15], [-0.82, 0.9, 23.44], [-3.3, 4.22, 23.44], [-2.29, 2.39, 23.71], [-6.64, -0.86, 24.8], [-2.58, 0.68, 25.13], [-4.05, 2.62, 25.18], [-8.34, -2.12, 25.51], [-5.18, 0.22, 25.9], [-3.88, 1.21, 25.94], [-8.23, -2.06, 27.12], [-6.89, -1.17, 27.42], [-3.68, 1.29, 27.55], [-9.54, -1.49, 27.9], [-8.03, -3.45, 27.96], [-5.39, 0.16, 28.09], [-6.52, 3.33, 7.54], [-3.99, -0.5, 7.37], [-5.54, 1.6, 7.37], [-8.15, 2.13, 7.83], [-1.06, -0.79, 8.19], [-10.75, 0.2, 8.11], [-4.17, -3.08, 9.41], [-2.84, -2.1, 9.55], [-6.72, -4.97, 9.79], [-5.44, -2.5, 10.22], [-7.89, 0.81, 10.22], [-1.31, -0.97, 10.51], [-5.74, -4.24, 11.58], [-5.55, 2.54, 11.93], [-3.1, -0.78, 11.93], [-0.35, -0.26, 12.19], [-8.17, 2.11, 12.68], [-2.96, -2.19, 12.7], [-4.11, 5.12, 13.8], [-6.03, -4.46, 13.82], [-2.82, -2.09, 14.31], [-7.02, 0.39, 14.6], [-5.58, -1.56, 14.6], [-4.58, -3.38, 14.91], [-1.82, -1.35, 16.01], [-8.78, 0.15, 16.32], [-6.33, -3.17, 16.32], [-3.57, -2.64, 16.6], [-4.27, 5.0, 17.09], [-6.19, -4.58, 17.11], [-3.43, -2.54, 18.22], [-2.13, -1.57, 18.24], [-6.05, -4.47, 18.73], [-4.74, -1.99, 19.01], [-7.19, 1.33, 19.01], [-0.68, -0.5, 19.32], [-5.04, -3.73, 20.42], [-4.88, 3.03, 20.73], [-2.43, -0.29, 20.73], [-6.8, -5.03, 21.01], [-7.49, 2.61, 21.5], [-2.29, -1.69, 21.52], [-6.66, -4.92, 22.63], [-5.35, -3.96, 22.65], [-6.06, 3.67, 23.14], [-6.34, 0.89, 23.45], [-4.91, -1.06, 23.43], [-7.81, 2.37, 23.7], [-1.17, -0.84, 24.8], [-8.07, 0.63, 25.24], [-5.65, -2.68, 25.2], [-2.97, -2.1, 25.43], [-10.71, 0.2, 25.88], [-9.41, 1.18, 25.98], [-2.88, -2.02, 27.04], [-1.58, -1.03, 27.12], [-5.46, -4.02, 27.61], [-4.09, -1.5, 27.99], [-6.41, 1.89, 27.84], [-3.91, 5.17, 28.02], [-2.73, -0.06, 40.63], [-4.68, 2.57, 39.5], [-4.56, -0.06, 37.5], [-6.51, 2.57, 36.43], [-2.72, -0.08, 34.26], [-4.66, 2.58, 33.25], [-4.8, 0.01, 31.34], [-6.47, 2.91, 29.95], [-6.4, -0.06, 40.63], [-4.45, -2.7, 39.5], [-8.24, -0.06, 37.5], [-6.29, -2.7, 36.43], [-6.4, -0.07, 34.31], [-4.47, -2.8, 33.05], [-8.19, -0.12, 30.78], [-6.05, -2.7, 29.34], [-10.08, -0.06, 40.63], [-8.13, -2.7, 39.5], [-0.89, -0.06, 37.5], [-2.84, 2.57, 36.43], [-10.07, -0.04, 34.34], [-8.15, -2.6, 33.09], [-0.54, -0.1, 31.33], [-2.73, 2.08, 29.46]], "relaxed_positions_A": [[-8.14, -1.94, 7.54], [-9.51, -0.5, 7.37], [-7.16, -3.67, 7.37], [-2.64, 2.13, 7.83], [-6.58, -0.79, 8.19], [-5.23, 0.2, 8.11], [-2.56, 2.19, 9.41], [-8.35, -2.1, 9.55], [-5.11, 0.3, 9.79], [-3.82, 2.77, 10.22], [-2.38, 0.81, 10.22], [-6.82, -0.97, 10.51], [-4.12, 1.03, 11.58], [-7.16, -2.73, 11.93], [-8.61, -0.78, 11.93], [-5.86, -0.26, 12.19], [-2.65, 2.11, 12.68], [-8.47, -2.19, 12.7], [-5.72, -0.15, 13.8], [-4.41, 0.81, 13.82], [-8.34, -2.09, 14.31], [-1.51, 0.39, 14.6], [-3.97, 3.71, 14.6], [-2.96, 1.89, 14.91], [-7.33, -1.35, 16.01], [-3.27, 0.15, 16.32], [-4.71, 2.1, 16.32], [-1.96, 2.63, 16.6], [-5.88, -0.27, 17.09], [-4.58, 0.69, 17.11], [-8.94, -2.54, 18.22], [-7.64, -1.57, 18.24], [-4.44, 0.8, 18.73], [-3.12, 3.28, 19.01], [-1.68, 1.33, 19.01], [-6.19, -0.5, 19.32], [-3.43, 1.54, 20.42], [-6.5, -2.24, 20.73], [-7.94, -0.29, 20.73], [-5.18, 0.24, 21.01], [-1.98, 2.61, 21.5], [-7.8, -1.69, 21.52], [-5.04, 0.35, 22.63], [-3.74, 1.31, 22.65], [-7.66, -1.58, 23.14], [-0.84, 0.9, 23.4], [-3.29, 4.21, 23.4], [-2.28, 2.4, 23.74], [-6.63, -0.85, 24.84], [-2.59, 0.69, 25.1], [-4.03, 2.64, 25.16], [-8.37, -2.14, 25.48], [-5.17, 0.26, 25.85], [-3.87, 1.23, 25.93], [-8.23, -2.04, 27.1], [-6.89, -1.12, 27.22], [-3.66, 1.29, 27.54], [-9.54, -1.49, 27.86], [-7.97, -3.41, 27.95], [-5.39, 0.15, 28.08], [-6.52, 3.33, 7.54], [-3.99, -0.5, 7.37], [-5.54, 1.6, 7.37], [-8.15, 2.13, 7.83], [-1.06, -0.79, 8.19], [-10.75, 0.2, 8.11], [-4.17, -3.08, 9.41], [-2.84, -2.1, 9.55], [-6.72, -4.97, 9.79], [-5.44, -2.5, 10.22], [-7.89, 0.81, 10.22], [-1.31, -0.97, 10.51], [-5.74, -4.24, 11.58], [-5.55, 2.54, 11.93], [-3.1, -0.78, 11.93], [-0.35, -0.26, 12.19], [-8.17, 2.11, 12.68], [-2.96, -2.19, 12.7], [-4.11, 5.12, 13.8], [-6.03, -4.46, 13.82], [-2.82, -2.09, 14.31], [-7.02, 0.39, 14.6], [-5.58, -1.56, 14.6], [-4.58, -3.38, 14.91], [-1.82, -1.35, 16.01], [-8.78, 0.15, 16.32], [-6.33, -3.17, 16.32], [-3.57, -2.64, 16.6], [-4.27, 5.0, 17.09], [-6.19, -4.58, 17.11], [-3.43, -2.54, 18.22], [-2.13, -1.57, 18.24], [-6.05, -4.47, 18.73], [-4.74, -1.99, 19.01], [-7.19, 1.33, 19.01], [-0.68, -0.5, 19.32], [-5.04, -3.73, 20.42], [-4.88, 3.03, 20.73], [-2.43, -0.29, 20.73], [-6.8, -5.03, 21.01], [-7.49, 2.61, 21.5], [-2.29, -1.69, 21.52], [-6.66, -4.92, 22.63], [-5.35, -3.96, 22.65], [-6.05, 3.68, 23.14], [-6.35, 0.89, 23.42], [-4.91, -1.07, 23.41], [-7.81, 2.38, 23.74], [-1.16, -0.83, 24.82], [-8.08, 0.64, 25.2], [-5.64, -2.68, 25.16], [-2.97, -2.12, 25.44], [-10.71, 0.22, 25.84], [-9.41, 1.18, 25.98], [-2.86, -2.0, 27.05], [-1.57, -0.99, 27.03], [-5.42, -4.01, 27.59], [-4.11, -1.5, 27.96], [-6.35, 1.93, 27.86], [-3.91, 5.17, 28.06], [-2.59, -0.1, 40.28], [-4.54, 2.53, 39.15], [-4.42, -0.1, 37.15], [-6.37, 2.53, 36.09], [-2.59, -0.15, 33.99], [-4.46, 2.51, 33.0], [-4.65, -0.15, 31.21], [-6.28, 2.76, 29.98], [-6.26, -0.1, 40.28], [-4.31, -2.74, 39.15], [-8.09, -0.1, 37.15], [-6.14, -2.74, 36.09], [-6.25, -0.1, 34.07], [-4.33, -2.89, 32.9], [-8.13, -0.14, 30.76], [-5.98, -2.72, 29.31], [-9.94, -0.1, 40.28], [-7.99, -2.74, 39.15], [-0.75, -0.1, 37.15], [-2.7, 2.53, 36.09], [-9.94, -0.09, 34.11], [-8.01, -2.61, 32.9], [-0.52, -0.02, 31.23], [-2.73, 2.09, 29.44]], "largest_force_eV_per_A": 0.072}, "run_times": ["structure search with the learned potential PET-MAD and D3 (144 atoms): 359 s on 16 vCPUs (AMD EPYC).", "r²SCAN+rVV10 potentials and edges of a bulk crystal in our DFT code (12 atoms): 7 s on 16 vCPUs (AMD EPYC).", "HSE06 band edges of a bulk crystal in our DFT code (12 atoms): 29 s on 16 vCPUs (Intel Xeon).", "r²SCAN+rVV10 relaxation of a slab in our DFT code, 3 runs (24 to 144 atoms): 79 to 1,145 s each on 16 vCPUs (Intel Xeon).", "r²SCAN+rVV10 single point of a slab in our DFT code, 3 runs (24 to 144 atoms): 83 to 819 s each on 16 vCPUs (Intel Xeon)."]}